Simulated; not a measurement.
{"material": "amorphous Ge₄₀Si₂₀Se₃₁.₂S₈.₈", "family": "chalcogenide glasses", "design": {"Ge": 40, "As": 0, "Sb": 0, "Si": 20, "Ga": 0, "chalcogens": {"Se": 78, "S": 22}}, "nominal_atomic_percent": {"Ge": 40, "Si": 20, "Se": 31.2, "S": 8.8}, "method": "One small cell of this glass, which a learned potential quenched from the melt. r²SCAN-D3 in the DFT code relaxed the atoms without spin, in a cell whose volume the potential had set, and HSE06 was run on the result. A gap lies between a cell's highest filled and lowest empty levels at Γ. The gap without tail states leaves about four orbitals per hundred atoms out of each band. The formation energy is from the elements' crystals, with no correction. The quench is many orders of magnitude faster than any real melt's, and the glass has no hydrogen or pores, so a deposited film may be denser or lighter. This composition may crystallise or unmix when it is really melted. In tests r²SCAN-D3 lowered the potential's resting cells by 20 to 75 meV/atom, so the potential's structures are approximate.", "check_against_measurements": "None of these values has been checked against measurements.", "atoms_in_the_cell": {"Ge": 32, "S": 7, "Se": 25, "Si": 16}, "shows_crystalline_order": false, "formation_energy_ev_per_atom": -0.092, "r2scan_gap_ev": 0.752, "r2scan_gap_without_tail_states_ev": 1.456, "hse06_gap_ev": 1.084, "hse06_gap_without_tail_states_ev": 1.826, "relaxation": {"converged": true, "steps": 24, "energy_change_ev": -2.55, "largest_force_left_ev_per_angstrom": 0.045}, "structure_from_the_learned_potential": {"cubic_cell_side_angstrom": 12.82, "positions_angstrom": {"Ge": [[5.187, 8.641, 3.952], [2.647, 9.387, 5.288], [8.477, 8.649, 2.027], [9.309, 9.482, 8.931], [6.308, 1.329, 3.739], [2.059, 1.339, 8.19], [5.15, 10.231, 8.364], [9.855, 7.537, 3.811], [1.174, 10.607, 6.854], [12.035, 2.547, 3.674], [10.178, 1.412, 5.11], [11.989, 3.608, 10.01], [0.08, 4.282, 5.226], [10.954, 0.061, 7.07], [3.008, 5.841, 9.595], [8.469, 9.386, 11.238], [8.626, 10.931, 5.215], [12.209, 9.042, 6.269], [7.168, 8.621, 7.991], [2.79, 10.861, 3.158], [12.447, 6.857, 7.786], [0.537, 0.132, 6.728], [10.371, 10.479, 6.937], [7.104, 10.087, 3.447], [4.298, 0.061, 8.077], [8.309, 6.851, 11.089], [12.241, 8.163, 3.974], [4.242, 2.748, 3.107], [7.65, 12.0, 0.288], [9.0, 5.575, 7.59], [8.307, 4.758, 1.769], [8.391, 7.451, 5.931]], "S": [[2.862, 7.304, 7.663], [8.174, 2.433, 5.782], [11.365, 5.017, 6.756], [2.54, 3.192, 11.393], [2.9, 5.526, 0.893], [7.26, 11.992, 6.701], [4.79, 9.691, 6.038]], "Se": [[10.241, 7.146, 9.199], [6.373, 6.506, 4.787], [2.183, 3.386, 6.657], [2.169, 9.245, 1.432], [7.556, 3.163, 11.432], [10.544, 1.238, 12.454], [9.629, 12.43, 3.665], [6.52, 10.792, 11.349], [6.488, 7.582, 0.975], [3.052, 6.211, 4.442], [6.686, 6.571, 9.288], [0.87, 0.363, 11.815], [4.254, 0.298, 5.552], [8.261, 2.372, 2.194], [6.019, 1.669, 8.717], [0.592, 11.968, 3.115], [10.112, 5.231, 3.265], [3.327, 7.832, 11.068], [0.435, 5.766, 9.965], [1.488, 10.343, 9.209], [12.376, 7.018, 0.406], [3.519, 1.28, 1.349], [6.077, 11.935, 2.2], [11.604, 10.64, 0.627], [9.68, 1.129, 8.784]], "Si": [[0.802, 0.935, 4.48], [7.808, 1.102, 7.438], [12.747, 8.915, 1.709], [4.044, 5.122, 2.643], [12.765, 3.339, 1.347], [9.045, 4.736, 12.283], [11.162, 3.501, 12.369], [8.326, 1.53, 0.03], [6.288, 5.876, 2.486], [9.362, 10.198, 0.458], [2.839, 1.991, 4.895], [0.841, 5.52, 1.605], [1.704, 2.1, 0.265], [0.792, 6.165, 3.899], [1.1, 2.066, 10.254], [3.217, 8.859, 9.069]]}}, "structure_relaxed_by_dft": {"cubic_cell_side_angstrom": 12.82, "positions_angstrom": {"Ge": [[5.025, 8.633, 3.885], [2.814, 10.826, 5.198], [8.496, 8.749, 2.243], [9.182, 9.178, 8.811], [6.41, 1.194, 3.787], [2.034, 1.617, 8.173], [5.369, 10.031, 8.058], [9.834, 7.461, 3.922], [1.126, 10.742, 6.965], [12.062, 2.478, 3.73], [10.234, 1.439, 5.043], [11.845, 3.941, 9.986], [12.761, 4.24, 5.242], [10.807, 0.241, 7.193], [3.253, 5.826, 9.864], [8.537, 9.239, 11.188], [8.605, 11.114, 5.319], [12.277, 8.953, 6.589], [7.146, 8.226, 7.819], [2.758, 11.211, 2.655], [0.591, 6.507, 7.58], [0.425, 0.255, 6.908], [10.333, 10.504, 7.004], [7.065, 10.09, 3.694], [4.404, 0.436, 8.181], [8.432, 6.664, 10.847], [12.214, 8.244, 4.157], [4.245, 2.672, 3.06], [7.753, 11.878, 0.274], [9.316, 5.05, 7.644], [8.152, 4.676, 1.815], [8.489, 6.995, 5.999]], "S": [[2.97, 7.138, 7.817], [8.398, 2.718, 5.551], [11.58, 4.225, 7.129], [2.384, 3.426, 11.474], [2.734, 5.558, 1.001], [7.237, 12.33, 6.688], [4.329, 9.353, 5.993]], "Se": [[10.308, 6.987, 9.239], [6.304, 6.472, 4.813], [2.206, 3.427, 6.435], [2.114, 9.066, 1.599], [7.375, 3.094, 11.453], [10.497, 1.228, 12.292], [9.682, 12.409, 3.637], [6.606, 10.658, 11.361], [6.602, 7.648, 1.098], [2.982, 6.155, 4.535], [6.735, 6.185, 9.194], [0.85, 0.524, 11.577], [4.131, 0.16, 5.618], [8.204, 2.27, 2.17], [5.862, 2.487, 7.957], [0.437, 11.991, 3.004], [9.984, 5.143, 3.311], [3.632, 7.917, 11.168], [0.578, 5.992, 9.985], [1.848, 10.426, 9.227], [12.216, 6.913, 0.572], [3.453, 1.348, 1.214], [6.164, 11.827, 2.173], [11.671, 10.463, 0.545], [9.464, 1.426, 8.777]], "Si": [[0.703, 0.805, 4.532], [7.77, 1.506, 7.231], [12.72, 8.799, 1.826], [3.908, 5.073, 2.696], [12.567, 3.293, 1.406], [8.907, 4.621, 12.311], [11.105, 3.506, 12.356], [8.31, 1.476, 12.795], [6.2, 5.903, 2.549], [9.452, 10.052, 0.453], [2.761, 1.867, 4.761], [0.681, 5.436, 1.772], [1.569, 2.174, 0.21], [0.709, 6.169, 4.009], [0.967, 2.419, 10.206], [3.5, 8.811, 9.103]]}}, "run_times": ["a learned potential's quench at 0.5 K/ps in LAMMPS, 4 melts to a run, 4 runs (400 to 401 atoms): 5,323 to 5,681 s each on 4 vCPUs (Intel Xeon).", "a learned potential's quench of 6 small cells in LAMMPS (80 atoms): 245 s on 4 vCPUs (AMD EPYC).", "r²SCAN-D3 relaxation, 6 runs (80 atoms): 57 to 223 s each on 16 vCPUs (AMD EPYC, Intel Xeon).", "r²SCAN-D3 single point, 6 runs (80 atoms): 8 to 14 s each on 16 vCPUs (AMD EPYC).", "HSE06 single point, 6 runs (80 atoms): 30 to 41 s each on 16 vCPUs (AMD EPYC, Intel Xeon)."]}